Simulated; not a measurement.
{"material": "Pmn2₁ WTe₂(001) on Pnma YF₃(010)", "family": "metals on semiconductors and insulators", "design": {"substrate": "YF3", "film": "WTe2", "fit": 1}, "method": "One abrupt interface between two stoichiometric slabs in vacuum, at 0 K, with the film strained to the substrate. Indices are on the axes of each space group's standard setting. Each crystal was relaxed beforehand in r²SCAN+rVV10 in VASP. The learned potential PET-MAD ranked its faces and endings, and with D3 chose the arrangement, and but for magnetic metals and some other magnets set the film's thinning and inner displacements and each slab's far face, which DFT holds as they are. r²SCAN+rVV10 in our DFT code (PAW, 480 eV, dipole correction) relaxed up to 6 Å on each side of the interface, and the same atoms of each slab alone, for up to three pairs of endings. The values are those of the pair with the highest work of separation less the cost of its two cuts, which is the potential's less what the bare slabs gain in DFT. Band edges are those of the unstrained bulk crystals in HSE06, plus any spin–orbit shift from r²SCAN in VASP, lined up by the atoms' potentials in each slab's middle, and followed to the interface along any field there.", "check_against_measurements": {"summary": "The barriers were compared with published measurements on 249 pairs, whatever face was measured and with a pair's two barriers related by its measured gap, and were 0.45 eV off for electrons and 0.53 for holes (root mean square), with the largest misses on wide gaps. Their differences between two substrates under one metal beat predicting none, though for electrons only narrowly without the gaps of over 5 eV, but those between two metals on one substrate didn't: they were 0.44 eV off against 0.38, though 70% of those measured at 0.2 eV or more had the right sign. The works were compared with those of 62 pairs, mostly from liquid drops on ceramics or glass and then raised by 28% (the median by which the solid metals' calculated surface energies exceed their liquids' measured surface tensions), and were 0.76 J/m² too high on average, most of all on nitrides, SiC and diamond, and their differences were worse than predicting none (1.04 against 0.54 J/m²). The dipole is unchecked. Where two metals' barriers were calculated to differ by 0.65 eV or more, the measured difference was typically a third of that, so a ranking of metals is the calculation's, and may not hold in real contacts. The 25 electron barriers that were calculated at 0.6 eV or less, with 1.5 eV or more for holes, were 0.5 eV too low on average. About a fifth of the library was added after this comparison: most of its magnets, ordered alloys and semimetals, every crystal of over 24 atoms, and those with Pr, Nd or a noble gas. Eleven electron barriers with those metals, seven of them Cr's, were then 0.77 eV off, or 0.43 without Cr on BN, which was 2.2 eV too low. Three more were stopped unfinished.", "properties": {"electron barrier": {"bar": "missed, with an error in a change of substrate of 0.63 eV, against a bar of 0.40 and 1.31 for predicting no change", "least_change_taken_as_resolved": "0.65 eV"}, "hole barrier": {"bar": "missed, with an error in a change of substrate of 0.80 eV, against a bar of 0.40 and 1.71 for predicting no change", "least_change_taken_as_resolved": "0.8 eV"}}, "failed": {"a barrier's change between two metals on one substrate": "an error of 0.44 eV, against a bar of 0.40 and 0.38 for predicting no change", "work of separation": "an error in a change of 1.04 J/m², against a bar of 0.45 and 0.54 for predicting no change"}}, "known_limit": "Against measurements of liquid metals on crystals with a gap, this method's works of separation did worse than predicting no change. They are those of ideal, clean faces, and can be many times the measured ones, above all on diamond, SiC and nitrides.", "warnings": ["Nothing tests how far the two crystals would react in time, or whether this interface could be grown. Other faces, endings or oxygen contents can give very different values."], "caution": "Some of these results are doubtful; see the notes after them.", "substrate": {"formula": "YF3", "space_group": "Pnma", "lattice_lengths_A": [6.37, 6.835, 4.34], "face": "(010)", "cells_in_the_ending": 1, "outer_planes_before_relaxing": "F₂, Y₂F₂ at 1.3 Å, F₂ at 2.6 Å", "on_the_relaxed_bare_face": "each element's outermost atom lies at a depth of 0.0 Å for F and 1.3 Å for Y", "hse06_gap_eV": 10.31, "r2scan_rvv10_gap_without_spin_orbit_coupling_eV": 8.72, "spin_orbit_coupling_included": true, "bare_ionisation_energy_eV": 10.79, "bare_electron_affinity_eV": 0.48}, "film": {"formula": "WTe2", "space_group": "Pmn2_1", "lattice_lengths_A": [3.497, 6.279, 14.387], "face": "(001)", "cells_in_the_ending": 1, "outer_planes_before_relaxing": "Te, Te at 0.6 Å, W₂ at 2.1 Å", "on_the_relaxed_bare_face": "each element's outermost atom lies at a depth of 0.0 Å for Te and 2.0 Å for W", "note": "The lattice lengths are the unstrained crystal's, and the bare levels the strained film's.", "bare_work_function_eV": 4.62}, "fit": "5 cells of WTe₂(001) on 4 of YF₃(010), with [010] along [100], in 110.6 Å² and 252 atoms; the film is strained by +1.4% and −0.7% in the plane and +0.0% along its normal", "values": {"electron_barrier_eV": 4.25, "hole_barrier_eV": 6.07, "work_of_separation_J_per_m2": 0.26, "shortest_distance_across_A": 3.1, "interface_dipole_eV": -0.11}, "standard_errors": {}, "definitions": {"electron_barrier_eV": "The substrate's conduction edge less the Fermi level.", "hole_barrier_eV": "The Fermi level less the substrate's valence edge.", "work_of_separation_J_per_m2": "The energy to part the interface into two relaxed slabs, with the film still strained.", "shortest_distance_across_A": "The shortest distance between an atom of the substrate and one of the film.", "interface_dipole_eV": "How far joining raises the film's levels against the substrate's, from where a common vacuum level puts them."}, "search": ["the learned potential PET-MAD, with D3's dispersion, relaxed 32 placings, and has a work of separation of 0.20 J/m² for this one", "YF₃ ends, before relaxing and in one cell of its face, in F₂, Y₂F₂ at 1.3 Å, F₂ at 2.6 Å", "WTe₂ ends, before relaxing and in one cell of its face, in Te, Te at 0.6 Å, W₂ at 2.1 Å"], "other_endings": [], "bonding": "shortest distance across 3.10 Å (Te–F, the film's atom first); contacts within 1.17 times their covalent radii and 0.7 Å of both atoms' shortest: none", "structure": {"cell_A": [[0.0, 6.37, 0.0], [-17.358, 0.0, 0.0], [0.0, 0.0, 48.0]], "symbols": "F F Y Y F F F F F F Y Y F F F F F F Y Y F F F F F F Y Y F F F F F F Y Y F F F F F F Y Y F F F F F F Y Y F F F F F F Y Y F F F F F F Y Y F F F F F F Y Y F F F F F F Y Y F F F F F F Y Y F F F F F F Y Y F F F F F F Y Y F F F F F F Y Y F F F F F F Y Y F F F F F F Y Y F F F F F F Y Y F F F F F F Y Y F F F F F F Y Y F F F F F F Y Y F F F F F F Y Y F F F F F F Y Y F F F F F F Y Y F F F F Te Te W W Te Te Te Te W W Te Te Te Te W W Te Te Te Te W W Te Te Te Te W W Te Te Te Te W W Te Te Te Te W W Te Te Te Te W W Te Te Te Te W W Te Te Te Te W W Te Te", "substrate_atoms": 192, "positions_from_the_learned_potential_A": [[-10.25, 4.19, 7.24], [-9.28, 1.01, 7.24], [-9.02, 5.56, 8.51], [-10.51, 2.38, 8.51], [-12.57, 3.32, 8.47], [-11.29, 0.13, 8.47], [-9.23, 1.05, 9.83], [-10.3, 4.24, 9.83], [-12.5, 5.33, 10.66], [-11.37, 2.14, 10.66], [-12.75, 0.84, 11.95], [-11.13, 4.02, 11.95], [-9.05, 3.05, 11.96], [-10.48, 6.23, 11.96], [-11.36, 2.13, 13.24], [-12.51, 5.31, 13.24], [-10.34, 4.24, 14.1], [-9.19, 1.06, 14.1], [-8.95, 5.54, 15.38], [-10.58, 2.35, 15.38], [-12.65, 3.32, 15.38], [-11.22, 0.13, 15.38], [-9.19, 1.06, 16.66], [-10.34, 4.24, 16.66], [-12.51, 5.31, 17.52], [-11.36, 2.13, 17.52], [-12.75, 0.83, 18.8], [-11.12, 4.02, 18.8], [-9.05, 3.05, 18.8], [-10.48, 6.24, 18.8], [-11.36, 2.13, 20.08], [-12.51, 5.31, 20.08], [-10.34, 4.24, 20.94], [-9.19, 1.06, 20.94], [-8.95, 5.53, 22.2], [-10.58, 2.34, 22.21], [-12.65, 3.32, 22.23], [-11.22, 0.13, 22.23], [-9.21, 1.04, 23.53], [-10.33, 4.23, 23.53], [-12.47, 5.33, 24.36], [-11.4, 2.13, 24.36], [-12.69, 0.82, 25.66], [-11.19, 4.01, 25.65], [-9.13, 3.04, 25.73], [-10.4, 6.26, 25.73], [-11.47, 2.21, 26.93], [-12.42, 5.37, 26.93], [-5.91, 4.19, 7.24], [-4.94, 1.01, 7.24], [-4.68, 5.56, 8.51], [-6.17, 2.38, 8.51], [-8.23, 3.32, 8.47], [-6.95, 0.13, 8.47], [-4.89, 1.05, 9.83], [-5.96, 4.24, 9.83], [-8.16, 5.33, 10.66], [-7.03, 2.14, 10.66], [-8.41, 0.84, 11.95], [-6.79, 4.02, 11.95], [-4.71, 3.05, 11.96], [-6.14, 6.23, 11.96], [-7.02, 2.13, 13.24], [-8.17, 5.31, 13.24], [-6.0, 4.24, 14.1], [-4.85, 1.06, 14.1], [-4.61, 5.54, 15.38], [-6.24, 2.35, 15.38], [-8.31, 3.32, 15.38], [-6.88, 0.13, 15.38], [-4.85, 1.06, 16.66], [-6.0, 4.24, 16.66], [-8.17, 5.31, 17.52], [-7.02, 2.13, 17.52], [-8.41, 0.83, 18.8], [-6.78, 4.02, 18.8], [-4.71, 3.05, 18.8], [-6.14, 6.24, 18.8], [-7.02, 2.13, 20.08], [-8.17, 5.31, 20.08], [-6.0, 4.24, 20.94], [-4.85, 1.06, 20.94], [-4.61, 5.53, 22.21], [-6.24, 2.34, 22.21], [-8.31, 3.32, 22.22], [-6.88, 0.13, 22.22], [-4.86, 1.04, 23.53], [-5.98, 4.23, 23.52], [-8.14, 5.31, 24.36], [-7.06, 2.13, 24.35], [-8.34, 0.81, 25.64], [-6.83, 4.0, 25.65], [-4.76, 3.04, 25.72], [-6.07, 6.24, 25.73], [-7.06, 2.18, 26.9], [-8.09, 5.33, 26.92], [-1.57, 4.19, 7.24], [-0.6, 1.01, 7.24], [-0.34, 5.56, 8.51], [-1.83, 2.38, 8.51], [-3.89, 3.32, 8.47], [-2.61, 0.13, 8.47], [-0.55, 1.05, 9.83], [-1.62, 4.24, 9.83], [-3.82, 5.33, 10.66], [-2.69, 2.14, 10.66], [-4.07, 0.84, 11.95], [-2.45, 4.02, 11.95], [-0.37, 3.05, 11.96], [-1.8, 6.23, 11.96], [-2.68, 2.13, 13.24], [-3.83, 5.31, 13.24], [-1.66, 4.24, 14.1], [-0.51, 1.06, 14.1], [-0.27, 5.54, 15.38], [-1.9, 2.35, 15.38], [-3.97, 3.32, 15.38], [-2.54, 0.13, 15.38], [-0.51, 1.06, 16.66], [-1.66, 4.24, 16.66], [-3.83, 5.31, 17.52], [-2.68, 2.13, 17.52], [-4.07, 0.83, 18.8], [-2.44, 4.02, 18.8], [-0.37, 3.05, 18.8], [-1.8, 6.24, 18.8], [-2.68, 2.13, 20.08], [-3.83, 5.31, 20.08], [-1.66, 4.24, 20.94], [-0.51, 1.06, 20.94], [-0.27, 5.53, 22.21], [-1.9, 2.34, 22.21], [-3.97, 3.31, 22.23], [-2.54, 0.13, 22.22], [-0.53, 1.04, 23.53], [-1.65, 4.22, 23.52], [-3.8, 5.31, 24.36], [-2.71, 2.11, 24.35], [-4.0, 0.8, 25.66], [-2.51, 3.98, 25.65], [-0.44, 3.07, 25.71], [-1.74, 6.22, 25.73], [-2.72, 2.15, 26.92], [-3.76, 5.32, 26.93], [-14.59, 4.19, 7.24], [-13.62, 1.01, 7.24], [-13.36, 5.56, 8.51], [-14.85, 2.38, 8.51], [-16.91, 3.32, 8.47], [-15.63, 0.13, 8.47], [-13.57, 1.05, 9.83], [-14.64, 4.24, 9.83], [-16.84, 5.33, 10.66], [-15.71, 2.14, 10.66], [-17.09, 0.84, 11.95], [-15.47, 4.02, 11.95], [-13.39, 3.05, 11.96], [-14.82, 6.23, 11.96], [-15.7, 2.13, 13.24], [-16.85, 5.31, 13.24], [-14.68, 4.24, 14.1], [-13.53, 1.06, 14.1], [-13.29, 5.54, 15.38], [-14.92, 2.35, 15.38], [-16.99, 3.32, 15.38], [-15.56, 0.13, 15.38], [-13.53, 1.06, 16.66], [-14.68, 4.24, 16.66], [-16.85, 5.31, 17.52], [-15.7, 2.13, 17.52], [-17.09, 0.83, 18.8], [-15.46, 4.02, 18.8], [-13.39, 3.05, 18.8], [-14.82, 6.24, 18.8], [-15.7, 2.13, 20.08], [-16.85, 5.31, 20.08], [-14.68, 4.24, 20.94], [-13.53, 1.06, 20.94], [-13.29, 5.53, 22.21], [-14.92, 2.34, 22.21], [-16.99, 3.32, 22.23], [-15.56, 0.13, 22.23], [-13.54, 1.04, 23.53], [-14.68, 4.23, 23.52], [-16.82, 5.32, 24.36], [-15.74, 2.12, 24.36], [-17.05, 0.82, 25.66], [-15.54, 4.0, 25.65], [-13.48, 3.06, 25.73], [-14.75, 6.24, 25.74], [-15.81, 2.18, 26.94], [-16.76, 5.36, 26.94], [-0.73, 4.49, 40.76], [-16.36, 1.33, 40.15], [-16.35, 3.84, 38.79], [-0.74, 6.11, 38.58], [-0.74, 2.26, 37.23], [-16.36, 5.47, 36.61], [-16.37, 1.67, 33.6], [-0.73, 4.87, 32.88], [-0.62, 2.34, 31.57], [-16.23, 0.04, 31.42], [-16.29, 3.91, 30.01], [-0.71, 0.65, 29.5], [-4.2, 4.49, 40.76], [-2.47, 1.33, 40.15], [-2.47, 3.84, 38.79], [-4.21, 6.11, 38.58], [-4.21, 2.26, 37.23], [-2.47, 5.47, 36.61], [-2.47, 1.75, 33.47], [-4.22, 4.86, 32.99], [-4.34, 2.37, 31.59], [-2.58, 0.07, 31.38], [-2.5, 3.88, 30.06], [-4.28, 0.75, 29.44], [-7.67, 4.49, 40.76], [-5.94, 1.33, 40.15], [-5.94, 3.84, 38.79], [-7.68, 6.11, 38.58], [-7.69, 2.26, 37.23], [-5.95, 5.47, 36.61], [-5.91, 1.66, 33.66], [-7.62, 4.85, 33.07], [-7.56, 2.37, 31.67], [-5.95, 0.05, 31.46], [-5.99, 3.94, 29.98], [-7.72, 0.72, 29.55], [-11.15, 4.49, 40.76], [-9.41, 1.33, 40.15], [-9.41, 3.84, 38.79], [-11.16, 6.11, 38.58], [-11.16, 2.26, 37.23], [-9.42, 5.47, 36.61], [-9.41, 1.78, 33.61], [-11.19, 4.86, 33.03], [-11.27, 2.33, 31.71], [-9.34, 0.06, 31.56], [-9.42, 3.89, 30.2], [-11.15, 0.63, 29.64], [-14.62, 4.49, 40.76], [-12.89, 1.33, 40.15], [-12.88, 3.84, 38.79], [-14.63, 6.11, 38.58], [-14.63, 2.26, 37.23], [-12.89, 5.47, 36.61], [-12.94, 1.68, 33.69], [-14.66, 4.82, 33.08], [-14.61, 2.35, 31.65], [-13.0, 0.03, 31.52], [-12.89, 3.91, 30.08], [-14.56, 0.72, 29.45]], "relaxed_positions_A": [[-10.25, 4.19, 7.24], [-9.28, 1.01, 7.24], [-9.02, 5.56, 8.51], [-10.51, 2.38, 8.51], [-12.57, 3.32, 8.47], [-11.29, 0.13, 8.47], [-9.23, 1.05, 9.83], [-10.3, 4.24, 9.83], [-12.5, 5.33, 10.66], [-11.37, 2.14, 10.66], [-12.75, 0.84, 11.95], [-11.13, 4.02, 11.95], [-9.05, 3.05, 11.96], [-10.48, 6.23, 11.96], [-11.36, 2.13, 13.24], [-12.51, 5.31, 13.24], [-10.34, 4.24, 14.1], [-9.19, 1.06, 14.1], [-8.95, 5.54, 15.38], [-10.58, 2.35, 15.38], [-12.65, 3.32, 15.38], [-11.22, 0.13, 15.38], [-9.19, 1.06, 16.66], [-10.34, 4.24, 16.66], [-12.51, 5.31, 17.52], [-11.36, 2.13, 17.52], [-12.75, 0.83, 18.8], [-11.12, 4.02, 18.8], [-9.05, 3.05, 18.8], [-10.48, 6.24, 18.8], [-11.36, 2.13, 20.08], [-12.51, 5.31, 20.08], [-10.34, 4.24, 20.94], [-9.19, 1.06, 20.94], [-8.96, 5.54, 22.21], [-10.57, 2.35, 22.22], [-12.64, 3.33, 22.21], [-11.22, 0.14, 22.21], [-9.21, 1.04, 23.51], [-10.32, 4.24, 23.52], [-12.46, 5.33, 24.33], [-11.41, 2.14, 24.33], [-12.69, 0.82, 25.64], [-11.18, 4.01, 25.65], [-9.13, 3.03, 25.69], [-10.4, 6.26, 25.7], [-11.46, 2.21, 26.89], [-12.43, 5.38, 26.9], [-5.91, 4.19, 7.24], [-4.94, 1.01, 7.24], [-4.68, 5.56, 8.51], [-6.17, 2.38, 8.51], [-8.23, 3.32, 8.47], [-6.95, 0.13, 8.47], [-4.89, 1.05, 9.83], [-5.96, 4.24, 9.83], [-8.16, 5.33, 10.66], [-7.03, 2.14, 10.66], [-8.41, 0.84, 11.95], [-6.79, 4.02, 11.95], [-4.71, 3.05, 11.96], [-6.14, 6.23, 11.96], [-7.02, 2.13, 13.24], [-8.17, 5.31, 13.24], [-6.0, 4.24, 14.1], [-4.85, 1.06, 14.1], [-4.61, 5.54, 15.38], [-6.24, 2.35, 15.38], [-8.31, 3.32, 15.38], [-6.88, 0.13, 15.38], [-4.85, 1.06, 16.66], [-6.0, 4.24, 16.66], [-8.17, 5.31, 17.52], [-7.02, 2.13, 17.52], [-8.41, 0.83, 18.8], [-6.78, 4.02, 18.8], [-4.71, 3.05, 18.8], [-6.14, 6.24, 18.8], [-7.02, 2.13, 20.08], [-8.17, 5.31, 20.08], [-6.0, 4.24, 20.94], [-4.85, 1.06, 20.94], [-4.62, 5.54, 22.22], [-6.23, 2.35, 22.21], [-8.3, 3.32, 22.2], [-6.88, 0.14, 22.2], [-4.87, 1.04, 23.52], [-5.98, 4.23, 23.52], [-8.12, 5.31, 24.33], [-7.06, 2.13, 24.32], [-8.33, 0.8, 25.63], [-6.83, 3.99, 25.65], [-4.76, 3.03, 25.69], [-6.06, 6.23, 25.71], [-7.06, 2.17, 26.87], [-8.11, 5.32, 26.88], [-1.57, 4.19, 7.24], [-0.6, 1.01, 7.24], [-0.34, 5.56, 8.51], [-1.83, 2.38, 8.51], [-3.89, 3.32, 8.47], [-2.61, 0.13, 8.47], [-0.55, 1.05, 9.83], [-1.62, 4.24, 9.83], [-3.82, 5.33, 10.66], [-2.69, 2.14, 10.66], [-4.07, 0.84, 11.95], [-2.45, 4.02, 11.95], [-0.37, 3.05, 11.96], [-1.8, 6.23, 11.96], [-2.68, 2.13, 13.24], [-3.83, 5.31, 13.24], [-1.66, 4.24, 14.1], [-0.51, 1.06, 14.1], [-0.27, 5.54, 15.38], [-1.9, 2.35, 15.38], [-3.97, 3.32, 15.38], [-2.54, 0.13, 15.38], [-0.51, 1.06, 16.66], [-1.66, 4.24, 16.66], [-3.83, 5.31, 17.52], [-2.68, 2.13, 17.52], [-4.07, 0.83, 18.8], [-2.44, 4.02, 18.8], [-0.37, 3.05, 18.8], [-1.8, 6.24, 18.8], [-2.68, 2.13, 20.08], [-3.83, 5.31, 20.08], [-1.66, 4.24, 20.94], [-0.51, 1.06, 20.94], [-0.28, 5.54, 22.22], [-1.89, 2.35, 22.22], [-3.96, 3.32, 22.21], [-2.54, 0.14, 22.21], [-0.53, 1.04, 23.51], [-1.64, 4.22, 23.51], [-3.78, 5.31, 24.33], [-2.72, 2.12, 24.33], [-3.99, 0.79, 25.65], [-2.51, 3.97, 25.65], [-0.44, 3.06, 25.68], [-1.73, 6.21, 25.69], [-2.72, 2.14, 26.88], [-3.76, 5.31, 26.89], [-14.59, 4.19, 7.24], [-13.62, 1.01, 7.24], [-13.36, 5.56, 8.51], [-14.85, 2.38, 8.51], [-16.91, 3.32, 8.47], [-15.63, 0.13, 8.47], [-13.57, 1.05, 9.83], [-14.64, 4.24, 9.83], [-16.84, 5.33, 10.66], [-15.71, 2.14, 10.66], [-17.09, 0.84, 11.95], [-15.47, 4.02, 11.95], [-13.39, 3.05, 11.96], [-14.82, 6.23, 11.96], [-15.7, 2.13, 13.24], [-16.85, 5.31, 13.24], [-14.68, 4.24, 14.1], [-13.53, 1.06, 14.1], [-13.29, 5.54, 15.38], [-14.92, 2.35, 15.38], [-16.99, 3.32, 15.38], [-15.56, 0.13, 15.38], [-13.53, 1.06, 16.66], [-14.68, 4.24, 16.66], [-16.85, 5.31, 17.52], [-15.7, 2.13, 17.52], [-17.09, 0.83, 18.8], [-15.46, 4.02, 18.8], [-13.39, 3.05, 18.8], [-14.82, 6.24, 18.8], [-15.7, 2.13, 20.08], [-16.85, 5.31, 20.08], [-14.68, 4.24, 20.94], [-13.53, 1.06, 20.94], [-13.3, 5.54, 22.22], [-14.91, 2.35, 22.22], [-16.98, 3.32, 22.21], [-15.56, 0.14, 22.21], [-13.54, 1.05, 23.51], [-14.67, 4.23, 23.51], [-16.81, 5.32, 24.33], [-15.75, 2.13, 24.33], [-17.03, 0.81, 25.65], [-15.54, 3.99, 25.65], [-13.48, 3.06, 25.69], [-14.74, 6.24, 25.68], [-15.79, 2.17, 26.9], [-16.75, 5.36, 26.9], [-0.74, 4.37, 40.83], [-16.37, 1.21, 40.22], [-16.36, 3.72, 38.86], [-0.75, 5.99, 38.65], [-0.75, 2.14, 37.3], [-16.37, 5.35, 36.68], [-16.39, 1.73, 33.61], [-0.75, 4.89, 32.96], [-0.73, 2.38, 31.61], [-16.36, 0.1, 31.43], [-16.34, 3.95, 30.07], [-0.73, 0.74, 29.45], [-4.21, 4.37, 40.83], [-2.48, 1.21, 40.22], [-2.48, 3.72, 38.86], [-4.22, 5.99, 38.65], [-4.22, 2.14, 37.3], [-2.48, 5.35, 36.68], [-2.47, 1.75, 33.59], [-4.2, 4.89, 32.99], [-4.23, 2.39, 31.64], [-2.49, 0.12, 31.41], [-2.48, 3.97, 30.06], [-4.27, 0.76, 29.49], [-7.68, 4.37, 40.83], [-5.95, 1.21, 40.22], [-5.95, 3.72, 38.86], [-7.69, 5.99, 38.65], [-7.7, 2.14, 37.3], [-5.96, 5.35, 36.68], [-5.93, 1.76, 33.65], [-7.67, 4.88, 33.06], [-7.7, 2.37, 31.71], [-5.97, 0.11, 31.48], [-5.99, 3.98, 30.1], [-7.74, 0.73, 29.56], [-11.16, 4.37, 40.83], [-9.42, 1.21, 40.22], [-9.42, 3.72, 38.86], [-11.16, 5.99, 38.65], [-11.17, 2.14, 37.3], [-9.43, 5.35, 36.68], [-9.42, 1.76, 33.7], [-11.17, 4.86, 33.08], [-11.17, 2.36, 31.72], [-9.43, 0.08, 31.55], [-9.44, 3.96, 30.15], [-11.14, 0.69, 29.58], [-14.63, 4.37, 40.83], [-12.9, 1.21, 40.22], [-12.89, 3.72, 38.86], [-14.64, 5.99, 38.65], [-14.64, 2.14, 37.3], [-12.9, 5.35, 36.68], [-12.92, 1.74, 33.67], [-14.66, 4.87, 33.02], [-14.62, 2.36, 31.66], [-12.89, 0.08, 31.51], [-12.88, 3.95, 30.13], [-14.58, 0.71, 29.5]], "largest_force_eV_per_A": 0.048}, "notes_on_the_results": {"warnings": ["WTe₂ has few states at its Fermi level, which its faces, strain or doping can therefore move, and it's calculated without spin–orbit coupling."]}, "run_times": ["structure search with the learned potential PET-MAD and D3 (252 atoms): 532 s on 16 vCPUs (AMD EPYC).", "r²SCAN+rVV10 potentials and edges of a bulk crystal in our DFT code (16 atoms): 5 s on 16 vCPUs (AMD EPYC).", "HSE06 band edges of a bulk crystal in our DFT code (16 atoms): 9 s on 16 vCPUs (Intel Xeon).", "r²SCAN+rVV10 relaxation of a slab in our DFT code (252 atoms): 1,062 s on 60 vCPUs (Intel Xeon).", "r²SCAN+rVV10 single point of a slab in our DFT code (252 atoms): 271 s on 60 vCPUs (Intel Xeon).", "r²SCAN+rVV10 relaxation of a slab in our DFT code, 2 runs (60 to 192 atoms): 196 to 254 s each on 16 vCPUs (AMD EPYC).", "r²SCAN+rVV10 single point of a slab in our DFT code, 2 runs (60 to 192 atoms): 50 to 226 s each on 16 vCPUs (AMD EPYC)."]}